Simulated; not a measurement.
{"material": "Cmcm Pd₃S(110) on I-42d AgInS₂(101)", "family": "metals on semiconductors and insulators", "design": {"substrate": "AgInS2", "film": "Pd3S", "fit": 1}, "method": "One abrupt interface between two stoichiometric slabs in vacuum, at 0 K, with the film strained to the substrate. Indices are on the axes of each space group's standard setting. Each crystal was relaxed beforehand in r²SCAN+rVV10 in VASP. The learned potential PET-MAD ranked its faces and endings, and with D3 chose the arrangement, and but for magnetic metals and some other magnets set the film's thinning and inner displacements and each slab's far face, which DFT holds as they are. r²SCAN+rVV10 in our DFT code (PAW, 480 eV, dipole correction) relaxed up to 6 Å on each side of the interface, and the same atoms of each slab alone, for up to three pairs of endings. The values are those of the pair with the highest work of separation less the cost of its two cuts, which is the potential's less what the bare slabs gain in DFT. Band edges are those of the unstrained bulk crystals in HSE06, plus any spin–orbit shift from r²SCAN in VASP, lined up by the atoms' potentials in each slab's middle, and followed to the interface along any field there.", "check_against_measurements": {"summary": "The barriers were compared with published measurements on 249 pairs, whatever face was measured and with a pair's two barriers related by its measured gap, and were 0.45 eV off for electrons and 0.53 for holes (root mean square), with the largest misses on wide gaps. Their differences between two substrates under one metal beat predicting none, though for electrons only narrowly without the gaps of over 5 eV, but those between two metals on one substrate didn't: they were 0.44 eV off against 0.38, though 70% of those measured at 0.2 eV or more had the right sign. The works were compared with those of 62 pairs, mostly from liquid drops on ceramics or glass and then raised by 28% (the median by which the solid metals' calculated surface energies exceed their liquids' measured surface tensions), and were 0.76 J/m² too high on average, most of all on nitrides, SiC and diamond, and their differences were worse than predicting none (1.04 against 0.54 J/m²). The dipole is unchecked. Where two metals' barriers were calculated to differ by 0.65 eV or more, the measured difference was typically a third of that, so a ranking of metals is the calculation's, and may not hold in real contacts. The 25 electron barriers that were calculated at 0.6 eV or less, with 1.5 eV or more for holes, were 0.5 eV too low on average. About a fifth of the library was added after this comparison: most of its magnets, ordered alloys and semimetals, every crystal of over 24 atoms, and those with Pr, Nd or a noble gas. Eleven electron barriers with those metals, seven of them Cr's, were then 0.77 eV off, or 0.43 without Cr on BN, which was 2.2 eV too low. Three more were stopped unfinished.", "properties": {"electron barrier": {"bar": "missed, with an error in a change of substrate of 0.63 eV, against a bar of 0.40 and 1.31 for predicting no change", "least_change_taken_as_resolved": "0.65 eV"}, "hole barrier": {"bar": "missed, with an error in a change of substrate of 0.80 eV, against a bar of 0.40 and 1.71 for predicting no change", "least_change_taken_as_resolved": "0.8 eV"}}, "failed": {"a barrier's change between two metals on one substrate": "an error of 0.44 eV, against a bar of 0.40 and 0.38 for predicting no change", "work of separation": "an error in a change of 1.04 J/m², against a bar of 0.45 and 0.54 for predicting no change"}}, "known_limit": "Against measurements of liquid metals on crystals with a gap, this method's works of separation did worse than predicting no change. They are those of ideal, clean faces, and can be many times the measured ones, above all on diamond, SiC and nitrides. Our DFT code often warns that a k-mesh, which is shifted off Γ, lacks the crystal's symmetry. For 107 bulk crystals with that warning, the HSE06 gaps were within 0.1 eV of VASP's. Its effect on the slabs is untested.", "warnings": ["Nothing tests how far the two crystals would react in time, or whether this interface could be grown. Other faces, endings or oxygen contents can give very different values."], "caution": "Some of these results are doubtful; see the notes after them.", "substrate": {"formula": "AgInS2", "space_group": "I-42d", "lattice_lengths_A": [5.877, 5.877, 11.228], "face": "(101)", "cells_in_the_ending": 1, "outer_planes_before_relaxing": "S, In at 0.6 Å, S at 1.2 Å, In at 1.9 Å", "on_the_relaxed_bare_face": "each element's outermost atom lies at a depth of 0.0 Å for S, 1.2 Å for In and 3.0 Å for Ag", "hse06_gap_eV": 1.45, "r2scan_rvv10_gap_without_spin_orbit_coupling_eV": 0.78, "spin_orbit_coupling_included": true, "bare_ionisation_energy_eV": 6.42, "bare_electron_affinity_eV": 4.97}, "film": {"formula": "Pd3S", "space_group": "Cmcm", "lattice_lengths_A": [7.367, 5.358, 6.299], "face": "(110)", "cells_in_the_ending": 1, "outer_planes_before_relaxing": "Pd, Pd at 0.3 Å, S at 1.0 Å, Pd at 1.7 Å", "on_the_relaxed_bare_face": "each element's outermost atom lies at a depth of 0.0 Å for S and 0.1 Å for Pd", "note": "The lattice lengths are the unstrained crystal's, and the bare levels the strained film's.", "bare_work_function_eV": 4.99}, "fit": "4 cells of Pd₃S(110) on 3 of AgInS₂(101), with [1-11] along [1-3-1], in 111.7 Å² and 216 atoms; the film is strained by +0.6% and −3.2% in the plane and +1.6% along its normal", "values": {"electron_barrier_eV": 0.46, "hole_barrier_eV": 1.0, "work_of_separation_J_per_m2": 1.57, "shortest_distance_across_A": 2.29, "interface_dipole_eV": -0.43}, "standard_errors": {}, "definitions": {"electron_barrier_eV": "The substrate's conduction edge less the Fermi level.", "hole_barrier_eV": "The Fermi level less the substrate's valence edge.", "work_of_separation_J_per_m2": "The energy to part the interface into two relaxed slabs, with the film still strained.", "shortest_distance_across_A": "The shortest distance between an atom of the substrate and one of the film.", "interface_dipole_eV": "How far joining raises the film's levels against the substrate's, from where a common vacuum level puts them."}, "search": ["the learned potential PET-MAD, with D3's dispersion, relaxed 96 placings of 6 pairs of endings, and has a work of separation of 1.49 J/m² for this one", "AgInS₂ ends, before relaxing and in one cell of its face, in S, In at 0.6 Å, S at 1.2 Å, In at 1.9 Å", "Pd₃S ends, before relaxing and in one cell of its face, in Pd, Pd at 0.3 Å, S at 1.0 Å, Pd at 1.7 Å"], "other_endings": ["in the same DFT with AgInS₂ ending in Ag, S at 0.7 Å, Ag at 1.3 Å, S at 2.0 Å, which ranks 0.13 J/m² behind: electron barrier 0.39 eV, hole barrier 1.06 eV, dipole −0.20 eV and work of separation 1.43 J/m², with a bare ionisation energy of 6.26 eV for AgInS₂ and Pd–S nearest across (its joined cell's furthest atom, of Pd, moved 1.84 Å; less sure, for a rearranged joined cell, a rearranged bare slab and the start of a reaction or of mixing)", "in the same DFT with AgInS₂ ending in Ag, S at 0.7 Å, Ag at 1.3 Å, S at 2.0 Å and Pd₃S ending in Pd, S at 0.6 Å, Pd at 1.3 Å, Pd₂ at 2.0 Å, which ranks 0.26 J/m² behind: electron barrier 0.19 eV, hole barrier 1.27 eV, dipole −0.13 eV and work of separation 1.22 J/m², with a bare ionisation energy of 6.26 eV for AgInS₂, a bare work function of 4.86 eV for Pd₃S and Pd–S nearest across (its joined cell's furthest atom, of Ag, moved 1.70 Å; less sure, for charge in r²SCAN's own bands and a rearranged joined cell)"], "bonding": "shortest distance across 2.29 Å (Pd–S, the film's atom first); contacts within 1.17 times their covalent radii and 0.7 Å of both atoms' shortest: Pd–S 9.0 per nm² at 2.29–2.47 Å, Pd–In 7.2 per nm² at 2.59–3.23 Å", "structure": {"cell_A": [[8.815, 6.336, 0.0], [-8.815, 6.336, 0.0], [0.0, 0.0, 51.84]], "symbols": "Ag S Ag S In S In S Ag S Ag S In S In S Ag S Ag S In S In S Ag S Ag S In S In S Ag S Ag S In S In S Ag S Ag S In S In S Ag S Ag S In S In S Ag S Ag S In S In S Ag S Ag S In S In S Ag S Ag S In S In S Ag S Ag S In S In S Ag S Ag S In S In S Ag S Ag S In S In S Ag S Ag S In S In S Ag S Ag S In S In S S Pd Pd Pd Pd S Pd Pd S Pd Pd Pd Pd S Pd Pd S Pd Pd Pd Pd S Pd Pd S Pd Pd Pd Pd S Pd Pd S Pd Pd Pd Pd S Pd Pd S Pd Pd Pd Pd S Pd Pd S Pd Pd Pd Pd S Pd Pd S Pd Pd Pd Pd S Pd Pd S Pd Pd Pd Pd S Pd Pd S Pd Pd Pd Pd S Pd Pd S Pd Pd Pd Pd S Pd Pd S Pd Pd Pd Pd S Pd Pd", "substrate_atoms": 120, "positions_from_the_learned_potential_A": [[0.11, 12.24, 7.4], [-1.08, 7.36, 6.78], [3.23, 8.7, 8.14], [-4.55, 4.72, 8.52], [-0.09, 6.77, 8.92], [1.35, 8.65, 9.73], [0.0, 10.63, 10.37], [-7.33, 6.17, 10.94], [2.94, 8.11, 11.65], [-4.35, 3.7, 12.3], [-5.88, 5.62, 12.95], [1.47, 7.57, 13.66], [-0.0, 9.47, 14.26], [1.41, 11.4, 14.91], [2.94, 6.98, 15.56], [-1.47, 8.88, 16.16], [-5.88, 4.5, 16.86], [1.53, 6.42, 17.51], [-0.0, 8.35, 18.16], [1.47, 10.3, 18.86], [-0.0, 12.2, 19.46], [-1.53, 7.78, 20.11], [2.94, 9.71, 20.76], [-4.41, 5.27, 21.36], [-0.0, 7.22, 22.07], [1.53, 9.15, 22.72], [-0.0, 11.07, 23.37], [-1.47, 6.69, 24.07], [2.94, 8.59, 24.67], [-4.47, 4.17, 25.32], [-5.88, 6.1, 25.97], [1.45, 8.01, 26.56], [0.01, 9.99, 27.29], [-7.29, 5.57, 27.97], [3.15, 7.65, 28.42], [-1.46, 9.4, 29.3], [-5.89, 5.07, 29.98], [1.62, 6.84, 30.3], [-0.03, 8.64, 31.17], [1.01, 10.83, 31.87], [3.04, 5.9, 7.4], [-6.96, 7.36, 6.78], [-2.65, 8.7, 8.14], [-1.61, 11.06, 8.52], [-5.96, 6.77, 8.92], [-4.52, 8.65, 9.73], [2.94, 4.29, 10.37], [4.43, 6.17, 10.94], [-2.94, 8.11, 11.65], [-1.41, 10.03, 12.3], [5.88, 5.62, 12.95], [-4.41, 7.57, 13.66], [2.94, 3.13, 14.26], [4.35, 5.06, 14.91], [-2.94, 6.98, 15.56], [1.47, 2.54, 16.16], [5.88, 4.5, 16.86], [-4.35, 6.42, 17.51], [-5.88, 8.35, 18.16], [4.41, 3.96, 18.86], [2.94, 5.86, 19.46], [1.41, 1.45, 20.11], [-2.94, 9.71, 20.76], [-1.47, 11.61, 21.36], [-5.88, 7.22, 22.07], [-4.35, 9.15, 22.72], [2.94, 4.74, 23.37], [-7.35, 6.69, 24.07], [-2.94, 8.59, 24.67], [-1.53, 10.51, 25.32], [5.88, 6.1, 25.97], [-4.32, 7.9, 26.6], [3.23, 3.67, 26.99], [4.53, 5.57, 27.98], [-3.06, 7.49, 28.84], [1.58, 3.17, 28.9], [5.93, 4.99, 29.96], [-4.77, 7.21, 30.6], [2.53, 2.88, 31.17], [4.52, 4.28, 31.92], [-2.83, 5.9, 7.4], [4.8, 7.36, 6.78], [0.29, 2.36, 8.14], [1.33, 4.72, 8.52], [5.79, 6.77, 8.92], [-1.59, 2.31, 9.73], [-2.94, 4.29, 10.37], [-1.45, 6.17, 10.94], [-0.0, 1.77, 11.65], [1.53, 3.7, 12.3], [-0.0, 5.62, 12.95], [-1.47, 1.24, 13.66], [-2.94, 3.13, 14.26], [-1.53, 5.06, 14.91], [-0.0, 0.65, 15.56], [4.41, 8.88, 16.16], [-0.0, 4.5, 16.86], [7.41, 6.42, 17.51], [5.88, 8.35, 18.16], [-1.47, 3.96, 18.86], [-2.94, 5.86, 19.46], [4.35, 7.78, 20.11], [-0.0, 3.37, 20.76], [1.47, 5.27, 21.36], [5.88, 7.22, 22.07], [-1.41, 2.81, 22.72], [-2.94, 4.74, 23.37], [4.41, 6.69, 24.07], [-0.0, 2.25, 24.67], [1.41, 4.17, 25.32], [-0.0, 6.1, 25.97], [-1.39, 1.59, 26.59], [-2.74, 3.6, 27.09], [-1.51, 5.68, 27.87], [0.06, 1.16, 28.78], [-4.36, 3.33, 29.06], [0.12, 5.01, 29.57], [7.14, 7.06, 30.49], [-3.36, 2.79, 31.26], [-1.01, 3.93, 31.52], [1.3, 4.13, 45.06], [2.36, 7.29, 44.31], [0.2, 2.56, 43.76], [0.2, 5.68, 43.76], [2.48, 4.12, 43.11], [3.71, 7.29, 42.44], [1.53, 7.3, 41.69], [0.3, 4.12, 41.37], [2.54, 4.13, 40.72], [3.75, 7.29, 40.04], [1.59, 2.54, 39.36], [1.59, 5.71, 39.36], [3.83, 4.12, 38.7], [0.63, 7.29, 38.02], [2.87, 7.28, 37.36], [1.66, 4.22, 37.01], [3.89, 4.15, 36.3], [0.68, 7.15, 35.67], [2.81, 2.6, 34.98], [3.09, 5.84, 34.96], [0.78, 4.47, 34.35], [1.91, 7.38, 33.64], [4.27, 7.73, 33.11], [2.59, 5.66, 32.2], [5.71, 4.13, 45.06], [6.77, 7.29, 44.31], [-4.21, 8.9, 43.76], [4.61, 5.68, 43.76], [-1.93, 10.46, 43.11], [-0.7, 0.96, 42.44], [5.94, 7.3, 41.69], [4.71, 4.12, 41.37], [-1.87, 10.46, 40.72], [-0.65, 0.96, 40.04], [-2.82, 8.88, 39.36], [6.0, 5.71, 39.36], [-0.58, 10.46, 38.7], [5.05, 7.29, 38.02], [7.3, 7.35, 37.37], [-2.77, 10.24, 36.95], [-0.5, 10.42, 36.28], [5.14, 7.55, 35.73], [-1.35, 8.9, 34.81], [7.17, 5.68, 35.12], [5.09, 4.04, 34.22], [6.47, 7.27, 33.65], [0.4, 2.43, 32.62], [8.04, 6.09, 32.43], [-3.1, 4.13, 45.06], [-2.05, 7.29, 44.31], [4.61, 8.9, 43.76], [-4.21, 5.68, 43.76], [-1.93, 4.12, 43.11], [-0.7, 7.29, 42.44], [-2.88, 7.3, 41.69], [-4.11, 4.12, 41.37], [-1.87, 4.13, 40.72], [-0.65, 7.29, 40.04], [-2.82, 2.54, 39.36], [-2.82, 5.71, 39.36], [-0.58, 4.12, 38.7], [-3.77, 7.3, 38.0], [-1.54, 7.39, 37.34], [-2.74, 3.98, 37.04], [-0.5, 4.15, 36.31], [-3.74, 7.52, 35.61], [-1.28, 2.55, 34.9], [-1.68, 5.71, 35.13], [-3.66, 3.89, 34.4], [-2.5, 7.32, 33.6], [-0.28, 6.81, 33.0], [-2.64, 5.34, 32.33], [1.3, 10.46, 45.06], [-6.46, 7.29, 44.31], [0.2, 8.9, 43.76], [0.2, 12.02, 43.76], [2.48, 10.46, 43.11], [-5.11, 7.29, 42.44], [-7.28, 7.3, 41.69], [0.3, 10.46, 41.37], [2.54, 10.46, 40.72], [-5.06, 7.29, 40.04], [1.59, 8.88, 39.36], [-7.23, 5.71, 39.36], [-4.99, 4.12, 38.7], [0.64, 0.95, 38.01], [-5.94, 7.33, 37.35], [1.63, 10.59, 37.03], [-4.9, 4.13, 36.36], [0.69, 0.78, 35.64], [2.74, 8.99, 35.1], [-5.79, 5.7, 35.05], [0.68, 10.7, 34.23], [-6.98, 7.32, 33.63], [-4.71, 7.08, 32.98], [-5.55, 4.16, 32.53]], "relaxed_positions_A": [[0.11, 12.24, 7.4], [-1.08, 7.36, 6.78], [3.23, 8.7, 8.14], [-4.55, 4.72, 8.52], [-0.09, 6.77, 8.92], [1.35, 8.65, 9.73], [0.0, 10.63, 10.37], [-7.33, 6.17, 10.94], [2.94, 8.11, 11.65], [-4.35, 3.7, 12.3], [-5.88, 5.62, 12.95], [1.47, 7.57, 13.66], [0.0, 9.47, 14.26], [1.41, 11.4, 14.91], [2.94, 6.98, 15.56], [-1.47, 8.88, 16.16], [-5.88, 4.5, 16.86], [1.53, 6.42, 17.51], [0.0, 8.35, 18.16], [1.47, 10.3, 18.86], [0.0, 12.2, 19.46], [-1.53, 7.78, 20.11], [2.94, 9.71, 20.76], [-4.41, 5.27, 21.36], [0.0, 7.22, 22.07], [1.53, 9.15, 22.72], [0.0, 11.07, 23.37], [-1.47, 6.69, 24.07], [2.94, 8.59, 24.67], [-4.47, 4.17, 25.32], [-5.88, 6.1, 25.97], [1.46, 8.01, 26.56], [-0.01, 9.98, 27.3], [-7.28, 5.54, 27.97], [3.14, 7.66, 28.45], [-1.48, 9.43, 29.31], [-5.91, 5.06, 30.01], [1.56, 6.84, 30.28], [-0.05, 8.64, 31.17], [1.0, 10.82, 31.88], [3.04, 5.9, 7.4], [-6.96, 7.36, 6.78], [-2.65, 8.7, 8.14], [-1.61, 11.06, 8.52], [-5.96, 6.77, 8.92], [-4.52, 8.65, 9.73], [2.94, 4.29, 10.37], [4.43, 6.17, 10.94], [-2.94, 8.11, 11.65], [-1.41, 10.03, 12.3], [5.88, 5.62, 12.95], [-4.41, 7.57, 13.66], [2.94, 3.13, 14.26], [4.35, 5.06, 14.91], [-2.94, 6.98, 15.56], [1.47, 2.54, 16.16], [5.88, 4.5, 16.86], [-4.35, 6.42, 17.51], [-5.88, 8.35, 18.16], [4.41, 3.96, 18.86], [2.94, 5.86, 19.46], [1.41, 1.45, 20.11], [-2.94, 9.71, 20.76], [-1.47, 11.61, 21.36], [-5.88, 7.22, 22.07], [-4.35, 9.15, 22.72], [2.94, 4.74, 23.37], [-7.35, 6.69, 24.07], [-2.94, 8.59, 24.67], [-1.53, 10.51, 25.32], [5.88, 6.1, 25.97], [-4.33, 7.92, 26.6], [3.2, 3.67, 27.04], [4.52, 5.58, 27.97], [-3.06, 7.52, 28.83], [1.55, 3.13, 28.9], [5.92, 5.04, 29.97], [-4.79, 7.22, 30.61], [2.52, 2.9, 31.19], [4.57, 4.3, 31.96], [-2.83, 5.9, 7.4], [4.8, 7.36, 6.78], [0.29, 2.36, 8.14], [1.33, 4.72, 8.52], [5.79, 6.77, 8.92], [-1.59, 2.31, 9.73], [-2.94, 4.29, 10.37], [-1.45, 6.17, 10.94], [0.0, 1.77, 11.65], [1.53, 3.7, 12.3], [0.0, 5.62, 12.95], [-1.47, 1.24, 13.66], [-2.94, 3.13, 14.26], [-1.53, 5.06, 14.91], [0.0, 0.65, 15.56], [4.41, 8.88, 16.16], [0.0, 4.5, 16.86], [7.41, 6.42, 17.51], [5.88, 8.35, 18.16], [-1.47, 3.96, 18.86], [-2.94, 5.86, 19.46], [4.35, 7.78, 20.11], [0.0, 3.37, 20.76], [1.47, 5.27, 21.36], [5.88, 7.22, 22.07], [-1.41, 2.81, 22.72], [-2.94, 4.74, 23.37], [4.41, 6.69, 24.07], [0.0, 2.25, 24.67], [1.41, 4.17, 25.32], [0.0, 6.1, 25.97], [-1.41, 1.6, 26.59], [-2.79, 3.59, 27.12], [-1.54, 5.68, 27.86], [0.03, 1.12, 28.71], [-4.35, 3.32, 29.11], [0.1, 4.99, 29.53], [7.15, 7.09, 30.5], [-3.35, 2.81, 31.32], [-0.98, 3.97, 31.54], [1.32, 4.14, 45.08], [2.38, 7.3, 44.33], [0.22, 2.58, 43.79], [0.22, 5.7, 43.78], [2.5, 4.14, 43.13], [3.73, 7.31, 42.46], [1.55, 7.31, 41.71], [0.32, 4.14, 41.4], [2.56, 4.14, 40.75], [3.77, 7.31, 40.07], [1.61, 2.55, 39.39], [1.61, 5.72, 39.39], [3.85, 4.14, 38.72], [0.64, 7.31, 38.04], [2.87, 7.27, 37.37], [1.68, 4.21, 37.04], [3.92, 4.16, 36.32], [0.68, 7.19, 35.66], [2.81, 2.59, 35.04], [3.07, 5.8, 34.96], [0.8, 4.43, 34.35], [1.94, 7.36, 33.65], [4.29, 7.61, 33.08], [2.58, 5.56, 32.13], [5.73, 4.14, 45.08], [6.78, 7.3, 44.33], [-4.19, 8.91, 43.79], [4.63, 5.7, 43.78], [-1.91, 10.47, 43.13], [-0.68, 0.97, 42.46], [5.96, 7.31, 41.71], [4.73, 4.14, 41.4], [-1.85, 10.48, 40.75], [-0.63, 0.97, 40.07], [-2.8, 8.89, 39.39], [6.02, 5.72, 39.39], [-0.56, 10.47, 38.72], [5.05, 7.31, 38.05], [7.3, 7.36, 37.38], [-2.74, 10.32, 37.02], [-0.46, 10.46, 36.3], [5.11, 7.5, 35.71], [-1.36, 8.9, 34.89], [7.19, 5.68, 35.15], [5.09, 4.01, 34.26], [6.49, 7.25, 33.68], [0.39, 2.41, 32.63], [8.07, 6.11, 32.44], [-3.09, 4.14, 45.08], [-2.03, 7.3, 44.33], [4.63, 8.91, 43.79], [-4.19, 5.7, 43.78], [-1.91, 4.14, 43.13], [-0.68, 7.31, 42.46], [-2.86, 7.31, 41.71], [-4.09, 4.14, 41.4], [-1.85, 4.14, 40.75], [-0.63, 7.31, 40.07], [-2.8, 2.55, 39.39], [-2.8, 5.72, 39.39], [-0.56, 4.14, 38.72], [-3.76, 7.31, 38.03], [-1.53, 7.38, 37.36], [-2.73, 4.02, 37.06], [-0.49, 4.13, 36.32], [-3.74, 7.5, 35.61], [-1.26, 2.5, 34.95], [-1.67, 5.7, 35.15], [-3.61, 3.83, 34.38], [-2.43, 7.33, 33.66], [-0.24, 6.78, 32.98], [-2.62, 5.37, 32.33], [1.32, 10.48, 45.08], [-6.44, 7.3, 44.33], [0.22, 8.91, 43.79], [0.22, 12.03, 43.78], [2.5, 10.47, 43.13], [-5.09, 7.31, 42.46], [-7.27, 7.31, 41.71], [0.32, 10.47, 41.4], [2.56, 10.48, 40.75], [-5.04, 7.31, 40.07], [1.61, 8.89, 39.39], [-7.21, 5.72, 39.39], [-4.97, 4.14, 38.72], [0.65, 0.96, 38.04], [-5.94, 7.28, 37.36], [1.68, 10.56, 37.05], [-4.89, 4.13, 36.35], [0.71, 0.77, 35.63], [2.78, 8.95, 35.1], [-5.75, 5.71, 35.02], [0.73, 10.69, 34.27], [-6.91, 7.34, 33.63], [-4.61, 7.18, 32.99], [-5.56, 4.13, 32.54]], "largest_force_eV_per_A": 0.033}, "notes_on_the_results": {"warnings": ["The joined cell has rearranged, moving an atom of Pd in Pd₃S by 2.1 Å, and another search could end elsewhere.", "Alone, the slab of Pd₃S has rearranged, moving an atom of Pd by 3.0 Å. Its bare levels are that slab's, and the work is measured against it."]}, "run_times": ["structure search with the learned potential PET-MAD and D3 (216 atoms): 829 s on 16 vCPUs (Intel Xeon).", "r²SCAN+rVV10 potentials and edges of a bulk crystal in our DFT code (8 atoms): 7 s on 16 vCPUs (AMD EPYC).", "HSE06 band edges of a bulk crystal in our DFT code (8 atoms): 20 s on 16 vCPUs (AMD EPYC).", "r²SCAN+rVV10 relaxation of a slab in our DFT code, 7 runs (96 to 216 atoms): 102 to 1,635 s each on 16 vCPUs (Intel Xeon).", "r²SCAN+rVV10 single point of a slab in our DFT code, 3 runs (216 atoms): 841 to 1,591 s each on 60 vCPUs (Intel Xeon).", "r²SCAN+rVV10 single point of a slab in our DFT code, 4 runs (96 to 120 atoms): 267 to 546 s each on 16 vCPUs (Intel Xeon)."]}